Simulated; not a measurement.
{"formula": "SrSc2(SeO3)4", "space_group": "P-1", "property": "infrared spectrum", "method": {"name": "r²SCAN, from the harmonic vibrations at Γ and the Born charges", "program": "dft", "known_error": "In our tests of r²SCAN on 200 measured infrared and Raman lines of 41 crystals, half of the frequencies were within 1.6% and nine in ten within 7%, soft ones worst, but no intensity was compared with a measurement."}, "notes": ["By symmetry, the optical modes are 24Ag, seen in Raman spectra alone; and 30Au, seen in infrared spectra alone.", "Only a few kinds of bond are examined in naming a mode's motion, so it may also stretch others.", "The lines are at their harmonic, transverse frequencies. Stability away from Γ wasn't calculated. Intensities are areas, averaged over directions and for a mole of the formula as it's written. A relative one has the largest as 100, and is null where symmetry forbids the line. Only the main shares of the kinetic energy are given.", "The remaining notes are on the crystal's structure and ground state.", "The gap in r²SCAN is typically 20 to 30% too narrow, by our tests."], "caution": "Some of these results are doubtful; see the notes after them.", "values": {"infrared_active_lines": 30, "strongest_line_cm-1": 700, "its_intensity_km_per_mol": 2594, "total_intensity_km_per_mol": 14679, "highest_polar_longitudinal_frequency_cm-1": 882, "lines": [{"frequency_cm-1": 24, "symmetry": "Au", "relative_intensity": 4, "raman_active": false, "kinetic_energy": "Sr 81%"}, {"frequency_cm-1": 64, "symmetry": "Au", "relative_intensity": 1, "raman_active": false, "kinetic_energy": "O 43%, Se 30%, Sr 17%"}, {"frequency_cm-1": 82, "symmetry": "Ag", "relative_intensity": null, "raman_active": true, "kinetic_energy": "Se 52%, O 48%", "motion": "shifts SeO₃ groups"}, {"frequency_cm-1": 85, "symmetry": "Au", "relative_intensity": 1, "raman_active": false, "kinetic_energy": "Sr 43%, O 28%, Sc 15%"}, {"frequency_cm-1": 95, "symmetry": "Au", "relative_intensity": 0, "raman_active": false, "kinetic_energy": "O 31%, Se 30%, Sr 27%"}, {"frequency_cm-1": 99, "symmetry": "Au", "relative_intensity": 4, "raman_active": false, "kinetic_energy": "O 35%, Se 31%, Sr 29%"}, {"frequency_cm-1": 103, "symmetry": "Ag", "relative_intensity": null, "raman_active": true, "kinetic_energy": "Se 53%, O 47%", "motion": "shifts SeO₃ groups"}, {"frequency_cm-1": 119, "symmetry": "Ag", "relative_intensity": null, "raman_active": true, "kinetic_energy": "O 62%, Se 38%", "motion": "shifts SeO₃ groups"}, {"frequency_cm-1": 129, "symmetry": "Ag", "relative_intensity": null, "raman_active": true, "kinetic_energy": "Se 56%, O 44%", "motion": "shifts SeO₃ groups"}, {"frequency_cm-1": 130, "symmetry": "Au", "relative_intensity": 3, "raman_active": false, "kinetic_energy": "Se 46%, O 30%, Sr 20%"}, {"frequency_cm-1": 134, "symmetry": "Au", "relative_intensity": 1, "raman_active": false, "kinetic_energy": "Se 58%, O 28%", "motion": "shifts SeO₃ groups"}, {"frequency_cm-1": 135, "symmetry": "Ag", "relative_intensity": null, "raman_active": true, "kinetic_energy": "Se 62%, O 38%", "motion": "shifts SeO₃ groups"}, {"frequency_cm-1": 157, "symmetry": "Au", "relative_intensity": 3, "raman_active": false, "kinetic_energy": "O 63%, Sr 16%", "motion": "turns SeO₃ groups"}, {"frequency_cm-1": 157, "symmetry": "Ag", "relative_intensity": null, "raman_active": true, "kinetic_energy": "Se 61%, O 39%", "motion": "shifts SeO₃ groups"}, {"frequency_cm-1": 163, "symmetry": "Au", "relative_intensity": 4, "raman_active": false, "kinetic_energy": "O 76%", "motion": "turns SeO₃ groups"}, {"frequency_cm-1": 173, "symmetry": "Ag", "relative_intensity": null, "raman_active": true, "kinetic_energy": "Se 52%, O 48%", "motion": "shifts SeO₃ groups"}, {"frequency_cm-1": 195, "symmetry": "Ag", "relative_intensity": null, "raman_active": true, "kinetic_energy": "O 76%, Se 24%", "motion": "turns SeO₃ groups"}, {"frequency_cm-1": 198, "symmetry": "Au", "relative_intensity": 1, "raman_active": false, "kinetic_energy": "O 75%", "motion": "turns SeO₃ groups"}, {"frequency_cm-1": 201, "symmetry": "Au", "relative_intensity": 6, "raman_active": false, "kinetic_energy": "O 72%, Se 16%", "motion": "turns SeO₃ groups"}, {"frequency_cm-1": 218, "symmetry": "Au", "relative_intensity": 16, "raman_active": false, "kinetic_energy": "O 52%, Sc 40%"}, {"frequency_cm-1": 236, "symmetry": "Ag", "relative_intensity": null, "raman_active": true, "kinetic_energy": "O 92%", "motion": "turns SeO₃ groups"}, {"frequency_cm-1": 242, "symmetry": "Au", "relative_intensity": 5, "raman_active": false, "kinetic_energy": "O 46%, Sc 42%"}, {"frequency_cm-1": 250, "symmetry": "Ag", "relative_intensity": null, "raman_active": true, "kinetic_energy": "O 75%, Se 25%", "motion": "turns SeO₃ groups"}, {"frequency_cm-1": 264, "symmetry": "Au", "relative_intensity": 12, "raman_active": false, "kinetic_energy": "Sc 57%, O 40%"}, {"frequency_cm-1": 279, "symmetry": "Au", "relative_intensity": 27, "raman_active": false, "kinetic_energy": "Sc 65%, O 28%"}, {"frequency_cm-1": 284, "symmetry": "Ag", "relative_intensity": null, "raman_active": true, "kinetic_energy": "O 94%", "motion": "turns SeO₃ groups"}, {"frequency_cm-1": 298, "symmetry": "Au", "relative_intensity": 21, "raman_active": false, "kinetic_energy": "Sc 48%, O 40%"}, {"frequency_cm-1": 309, "symmetry": "Au", "relative_intensity": 19, "raman_active": false, "kinetic_energy": "O 58%, Sc 36%"}, {"frequency_cm-1": 312, "symmetry": "Ag", "relative_intensity": null, "raman_active": true, "kinetic_energy": "O 88%", "motion": "turns SeO₃ groups"}, {"frequency_cm-1": 345, "symmetry": "Au", "relative_intensity": 9, "raman_active": false, "kinetic_energy": "O 65%, Sc 25%", "motion": "bends SeO₃ groups"}, {"frequency_cm-1": 357, "symmetry": "Ag", "relative_intensity": null, "raman_active": true, "kinetic_energy": "O 92%", "motion": "bends SeO₃ groups"}, {"frequency_cm-1": 361, "symmetry": "Au", "relative_intensity": 30, "raman_active": false, "kinetic_energy": "Sc 62%, O 29%", "motion": "stretches Sc–O"}, {"frequency_cm-1": 403, "symmetry": "Ag", "relative_intensity": null, "raman_active": true, "kinetic_energy": "O 87%", "motion": "bends SeO₃ groups"}, {"frequency_cm-1": 408, "symmetry": "Au", "relative_intensity": 16, "raman_active": false, "kinetic_energy": "O 70%, Sc 19%", "motion": "bends SeO₃ groups"}, {"frequency_cm-1": 416, "symmetry": "Ag", "relative_intensity": null, "raman_active": true, "kinetic_energy": "O 93%", "motion": "bends SeO₃ groups"}, {"frequency_cm-1": 432, "symmetry": "Au", "relative_intensity": 17, "raman_active": false, "kinetic_energy": "O 84%", "motion": "bends SeO₃ groups"}, {"frequency_cm-1": 436, "symmetry": "Ag", "relative_intensity": null, "raman_active": true, "kinetic_energy": "O 91%", "motion": "bends SeO₃ groups"}, {"frequency_cm-1": 447, "symmetry": "Au", "relative_intensity": 13, "raman_active": false, "kinetic_energy": "O 81%", "motion": "bends SeO₃ groups"}, {"frequency_cm-1": 465, "symmetry": "Ag", "relative_intensity": null, "raman_active": true, "kinetic_energy": "O 84%, Se 16%", "motion": "bends SeO₃ groups"}, {"frequency_cm-1": 477, "symmetry": "Au", "relative_intensity": 19, "raman_active": false, "kinetic_energy": "O 57%, Sc 24%, Se 18%", "motion": "bends SeO₃ groups"}, {"frequency_cm-1": 524, "symmetry": "Au", "relative_intensity": 18, "raman_active": false, "kinetic_energy": "O 67%, Se 18%", "motion": "bends SeO₃ groups"}, {"frequency_cm-1": 528, "symmetry": "Ag", "relative_intensity": null, "raman_active": true, "kinetic_energy": "O 84%, Se 16%", "motion": "bends SeO₃ groups"}, {"frequency_cm-1": 661, "symmetry": "Au", "relative_intensity": 72, "raman_active": false, "kinetic_energy": "O 81%, Se 18%", "motion": "stretches Se–O antisymmetrically"}, {"frequency_cm-1": 679, "symmetry": "Ag", "relative_intensity": null, "raman_active": true, "kinetic_energy": "O 82%, Se 18%", "motion": "stretches Se–O antisymmetrically"}, {"frequency_cm-1": 700, "symmetry": "Au", "relative_intensity": 100, "raman_active": false, "kinetic_energy": "O 81%, Se 19%", "motion": "stretches Se–O antisymmetrically"}, {"frequency_cm-1": 712, "symmetry": "Au", "relative_intensity": 44, "raman_active": false, "kinetic_energy": "O 82%, Se 17%", "motion": "stretches Se–O antisymmetrically"}, {"frequency_cm-1": 717, "symmetry": "Ag", "relative_intensity": null, "raman_active": true, "kinetic_energy": "O 83%, Se 17%", "motion": "stretches Se–O antisymmetrically"}, {"frequency_cm-1": 724, "symmetry": "Au", "relative_intensity": 68, "raman_active": false, "kinetic_energy": "O 82%, Se 17%", "motion": "stretches Se–O antisymmetrically"}, {"frequency_cm-1": 727, "symmetry": "Ag", "relative_intensity": null, "raman_active": true, "kinetic_energy": "O 84%, Se 16%", "motion": "stretches Se–O antisymmetrically"}, {"frequency_cm-1": 824, "symmetry": "Ag", "relative_intensity": null, "raman_active": true, "kinetic_energy": "O 87%", "motion": "stretches Se–O"}, {"frequency_cm-1": 832, "symmetry": "Au", "relative_intensity": 19, "raman_active": false, "kinetic_energy": "O 91%", "motion": "stretches Se–O symmetrically"}, {"frequency_cm-1": 842, "symmetry": "Ag", "relative_intensity": null, "raman_active": true, "kinetic_energy": "O 91%", "motion": "stretches Se–O"}, {"frequency_cm-1": 855, "symmetry": "Au", "relative_intensity": 12, "raman_active": false, "kinetic_energy": "O 89%", "motion": "stretches Se–O symmetrically"}, {"frequency_cm-1": 877, "symmetry": "Ag", "relative_intensity": null, "raman_active": true, "kinetic_energy": "O 91%", "motion": "stretches Se–O"}]}, "structure": {"cell": {"a": 5.323, "b": 7.026, "c": 7.769, "alpha": 85.86, "beta": 89.14, "gamma": 84.6}, "sites": [["Sr", "1a", 0, 0, 0], ["Sc", "1b", 0, 0, 0.5], ["Sc", "1e", 0.5, 0.5, 0], ["Se", "2i", 0.0111, 0.5472, 0.7337], ["Se", "2i", 0.478, 0.1924, 0.6921], ["O", "2i", 0.023, 0.7098, 0.5642], ["O", "2i", 0.1489, 0.6528, 0.8983], ["O", "2i", 0.2365, 0.9385, 0.2835], ["O", "2i", 0.2837, 0.0168, 0.6795], ["O", "2i", 0.3016, 0.4285, 0.2198], ["O", "2i", 0.4161, 0.2388, 0.9029]], "relaxed_in": "r²SCAN", "starting_structure": "a guess, made by putting other elements into another crystal's structure, and relaxing or resizing it with learned potentials"}, "ground_state": {"method": "r²SCAN", "program": "dft", "energy_above_hull_meV_per_atom": 2, "magnetic_order": "none"}, "notes_on_the_results": {"notes": ["The Born charges, as means over directions and each element's atoms, are 2.60 for Sr, 4.27 for Sc, 2.90 for Se and −1.90 for O. A line's dipole needn't follow from the mean Born charges, since their principal values run from 3.39 to 4.91 for Sc, from 1.47 to 3.79 for Se and from −3.79 to −0.91 for O.", "The polar mode at 24 cm⁻¹ is so soft that a small error in the forces would move it far."]}, "run_times": {"this_property": ["r²SCAN DFPT Γ-point phonons, permittivity and Born charges with their ground state (19 atoms, 36 k-points, further k-points of its own for the field's response): 46 s on 16 vCPUs (AMD EPYC)."]}}